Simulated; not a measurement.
{"series": "Pairs of an interstitial O with a defect on a site of N in β-Si3N4, at the charge 0", "what_changes": "the partner", "about": "These values are gathered from the members' own records, and the series may have further members that aren't given here. A pair of members is compared in the methods that have both. The methods disagree on it if two put it in opposite orders, each by more than any stated margin, and it's otherwise too close to tell if one is within that margin. Signs are counted likewise. A percentage is null where the mean size is within the margin. Agreement between methods doesn't show that they're right.", "quantities": [{"quantity": "the relaxation volume, in Å³", "methods_and_checks": ["Plane-wave PAW DFT, from supercells' stresses, with each method on its own lattice. Against measurements, and as a share of their mean size, HSE06 missed the volumes of 12 dopants in Si, Ge, GaAs and diamond by 20% on average, the pressure shifts of 16 levels in Si, Ge, GaAs and InP by 19%, and the traceless dipoles of 6 defects in Si and diamond by 26%, with every clear sign right. Most of those levels' shifts are largely the band's own. No other host was checked, and so no oxide or nitride."], "members": [{"member": "C on a site of N", "HSE06": 5.0, "DD-r²SCAN": 4.9, "r²SCAN": 5.0}, {"member": "O on a site of N", "HSE06": 3.1, "DD-r²SCAN": 2.9, "r²SCAN": 3.0}], "agreement": {"margin": 0.7, "all methods": {"on_each_member's_sign": {"agree": 2, "disagree": 0}, "on_each_pair's_order": {"agree": 1, "disagree": 0}}, "DD-r²SCAN against HSE06": {"on_each_member's_sign": {"agree": 2, "disagree": 0}, "on_each_pair's_order": {"agree": 1, "disagree": 0}, "mean_difference": -0.15, "mean_absolute_difference_as_percent_of_the_mean_size": 3.7, "mean_absolute_difference_in_changes_between_members_as_percent_of_their_mean_size": 5.3}, "r²SCAN against HSE06": {"on_each_member's_sign": {"agree": 2, "disagree": 0}, "on_each_pair's_order": {"agree": 1, "disagree": 0}, "mean_difference": -0.05, "mean_absolute_difference_as_percent_of_the_mean_size": 1.2, "mean_absolute_difference_in_changes_between_members_as_percent_of_their_mean_size": 5.3}}}]}